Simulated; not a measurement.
{"formula": "BaRhZn4", "space_group": "Pmma", "property": "Bader charges", "method": {"name": "r²SCAN, with Bader's analysis of the density", "program": "our DFT code", "known_error": "In our tests on over 100 crystals, our DFT code's and VASP's mean charges of an element differed by 0.01 e in the median, and by about 0.3 e at most, in perchlorates, where our DFT code's match a calculation with all the electrons."}, "notes": ["Sites are numbered by element in the order of the structure's list, and are given only where an element's atoms differ by 0.05 e or more.", "A Bader charge is not an oxidation state: in a salt it's usually smaller, and in an alloy it also counts how the atoms share the space.", "Our own script averages the atoms' charges, and gives any maximum of the density on a bond between two like atoms of a non-metal or metalloid to those atoms.", "Electrons between the atoms, as in an electride, count as an atom's unless the density has a maximum there."], "caution": "The crystal's structure or ground state is in some doubt; see the notes after the results.", "structure": {"cell": {"a": 7.958, "b": 4.043, "c": 7.662}, "sites": [["Ba", "2e", 0.25, 0, 0.4112], ["Rh", "2e", 0.25, 0, 0.8113], ["Zn", "2a", 0, 0, 0], ["Zn", "2f", 0.25, 0.5, 0.0478], ["Zn", "4j", 0.0564, 0.5, 0.7665]], "relaxed_in": "r²SCAN", "starting_structure": "a guess, made by putting other elements into a known structure and scaling its cell"}, "values": {"mean_charges_e": {"Ba": 1.16, "Rh": -0.95, "Zn": -0.05}, "charges_of_unlike_sites_e": {"Zn1": 0.16, "Zn2": -0.05, "Zn3": -0.17}, "mean_basin_volumes_Å3": {"Ba": 28.7, "Rh": 21.1, "Zn": 18.4}}, "ground_state": {"method": "r²SCAN", "program": "our DFT code", "energy_above_hull_meV_per_atom": 66, "magnetic_order": "none"}, "notes_on_the_results": {"notes": ["The remaining notes are on the crystal's structure and ground state.", "The crystal's relaxation moved far from the starting structure."]}, "run_times": {"this_property": ["Our DFT code, r²SCAN single point with Bader charges (12 atoms, 360 k-points): 16 s on 16 vCPUs (AMD EPYC)."]}}